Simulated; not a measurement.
{"series": "Defects on a site of O in rock-salt MgO, at the charge +2", "what_changes": "the guest", "about": "These values are gathered from the members' own records, and the series may have further members that aren't given here. A pair of members is compared in the methods that have both. The methods disagree on it if two put it in opposite orders, each by more than any stated margin, and it's otherwise too close to tell if one is within that margin. Signs are counted likewise. A percentage is null where the mean size is within the margin. Agreement between methods doesn't show that they're right.", "quantities": [{"quantity": "the relaxation volume with the Fermi level tied to the conduction band's edge, in Å³", "methods_and_checks": ["Plane-wave PAW DFT, from supercells' stresses, with each method on its own lattice. Against measurements, and as a share of their mean size, HSE06 missed the volumes of 12 dopants in Si, Ge, GaAs and diamond by 20% on average, the pressure shifts of 16 levels in Si, Ge, GaAs and InP by 19%, and the traceless dipoles of 6 defects in Si and diamond by 26%, with every clear sign right. Most of those levels' shifts are largely the band's own. No other host was checked, and so no oxide or nitride."], "members": [{"member": "S on a site of O", "HSE06": 41.9, "DD-r²SCAN": 41.4, "r²SCAN": 41.0}, {"member": "a vacancy of O", "HSE06": 26.8, "DD-r²SCAN": 26.6, "r²SCAN": 26.1}], "agreement": {"margin": 0.7, "all methods": {"on_each_member's_sign": {"agree": 2, "disagree": 0}, "on_each_pair's_order": {"agree": 1, "disagree": 0}}, "DD-r²SCAN against HSE06": {"on_each_member's_sign": {"agree": 2, "disagree": 0}, "on_each_pair's_order": {"agree": 1, "disagree": 0}, "mean_difference": -0.35, "mean_absolute_difference_as_percent_of_the_mean_size": 1.0, "mean_absolute_difference_in_changes_between_members_as_percent_of_their_mean_size": 2.0}, "r²SCAN against HSE06": {"on_each_member's_sign": {"agree": 2, "disagree": 0}, "on_each_pair's_order": {"agree": 1, "disagree": 0}, "mean_difference": -0.8, "mean_absolute_difference_as_percent_of_the_mean_size": 2.3, "mean_absolute_difference_in_changes_between_members_as_percent_of_their_mean_size": 1.3}}}]}